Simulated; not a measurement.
{"material": "P6₃/mmc GaSe(0001) on Cmcm Ta₃N₅(001)", "family": "junctions of semiconductors and insulators", "design": {"substrate": "Ta3N5", "film": "GaSe P6_3/mmc", "fit": 1}, "method": "One abrupt interface between two stoichiometric slabs in vacuum, at 0 K, with the film strained to the substrate. Indices are on the axes of each space group's standard setting. Each crystal was relaxed beforehand in r²SCAN+rVV10 in VASP. The learned potential PET-MAD ranked its faces and endings, and with D3 chose the arrangement, and but for magnetic metals and some other magnets set the film's thinning and inner displacements and each slab's far face, which DFT holds as they are. r²SCAN+rVV10 in our DFT code (PAW, 480 eV, dipole correction) relaxed up to 6 Å on each side of the interface, and the same atoms of each slab alone, for up to three pairs of endings. The values are those of the pair with the highest work of separation less the cost of its two cuts, which is the potential's less what the bare slabs gain in DFT. Band edges are those of the unstrained bulk crystals in HSE06, plus any spin–orbit shift from r²SCAN in VASP, lined up by the atoms' potentials in each slab's middle, and followed to the interface along any field there.", "check_against_measurements": {"summary": "The valence offsets were compared with published measurements on 103 pairs, whatever face was measured, and the conduction offsets on 40, many of them derived from measured gaps. They were 0.91 and 0.93 eV off (root mean square). Half of the valence offsets were within 0.38 eV, but 19 missed by over 1 eV, and the worst by 3.9 eV. Sorted afterwards, those with a face that is said to be made neutral by a partly filled plane, or with a warning of a field, did no better than predicting no change, and those with a gap of over 6 eV were about 1.2 eV off. The work and the dipole are unchecked. About a fifth of the library was added after this comparison: most of its magnets, ordered alloys and semimetals, every crystal of over 24 atoms, and those with Pr, Nd or a noble gas.", "properties": {"valence offset": {"bar": "missed, with a mean error in a change of 0.92 eV, against a bar of 0.35 and 1.76 for predicting no change", "least_change_taken_as_resolved": "0.95 eV"}, "conduction offset": {"bar": "missed, with a mean error in a change of 0.70 eV, against a bar of 0.35 and 1.42 for predicting no change", "least_change_taken_as_resolved": "0.95 eV"}}}, "known_limit": "Our DFT code often warns that a k-mesh, which is shifted off Γ, lacks the crystal's symmetry. For 107 bulk crystals with that warning, the HSE06 gaps were within 0.1 eV of VASP's. Its effect on the slabs is untested.", "warnings": ["Nothing tests how far the two crystals would react in time, or whether this interface could be grown. Other faces, endings or oxygen contents can give very different values."], "substrate": {"formula": "Ta3N5", "space_group": "Cmcm", "lattice_lengths_A": [3.874, 10.24, 10.272], "face": "(001)", "cells_in_the_ending": 1, "outer_planes_before_relaxing": "TaN, N at 0.6 Å, TaN at 2.0 Å", "on_the_relaxed_bare_face": "each element's outermost atom lies at a depth of 0.0 Å for N and 0.2 Å for Ta", "hse06_gap_eV": 2.24, "r2scan_rvv10_gap_without_spin_orbit_coupling_eV": 1.58, "spin_orbit_coupling_included": true, "bare_ionisation_energy_eV": 5.39, "bare_electron_affinity_eV": 3.15}, "film": {"formula": "GaSe", "space_group": "P6_3/mmc", "lattice_lengths_A": [3.757, 3.757, 16.024], "face": "(0001)", "cells_in_the_ending": 1, "outer_planes_before_relaxing": "Se, Ga at 1.2 Å", "on_the_relaxed_bare_face": "each element's outermost atom lies at a depth of 0.0 Å for Se and 1.1 Å for Ga", "note": "The lattice lengths are the unstrained crystal's, and the bare levels the strained film's.", "hse06_gap_eV": 1.79, "r2scan_rvv10_gap_without_spin_orbit_coupling_eV": 1.41, "spin_orbit_coupling_included": true, "bare_ionisation_energy_eV": 5.52, "bare_electron_affinity_eV": 3.73}, "fit": "6 cells of GaSe(0001) on 4 of Ta₃N₅(001), with [11-20] along [100], in 79.3 Å² and 232 atoms; the film is strained by +4.9% and +3.1% in the plane and −2.1% along its normal", "values": {"valence_offset_eV": -0.63, "conduction_offset_eV": -1.07, "work_of_separation_J_per_m2": 0.42, "shortest_distance_across_A": 2.98, "interface_dipole_eV": -0.49, "alignment": "staggered (type II), with the lower conduction edge in GaSe and the higher valence edge in Ta₃N₅"}, "standard_errors": {}, "definitions": {"valence_offset_eV": "The film's valence edge less the substrate's.", "conduction_offset_eV": "The film's conduction edge less the substrate's.", "work_of_separation_J_per_m2": "The energy to part the interface into two relaxed slabs, with the film still strained.", "shortest_distance_across_A": "The shortest distance between an atom of the substrate and one of the film.", "interface_dipole_eV": "How far joining raises the film's levels against the substrate's, from where a common vacuum level puts them."}, "search": ["the learned potential PET-MAD, with D3's dispersion, relaxed 32 placings, and has a work of separation of 0.51 J/m² for this one", "Ta₃N₅ ends, before relaxing and in one cell of its face, in TaN, N at 0.6 Å, TaN at 2.0 Å", "GaSe ends, before relaxing and in one cell of its face, in Se, Ga at 1.2 Å"], "other_endings": [], "bonding": "shortest distance across 2.98 Å (Se–Ta, the film's atom first); contacts within 1.17 times their covalent radii and 0.7 Å of both atoms' shortest: Se–Ta 5.0 per nm² at 2.98–3.11 Å", "structure": {"cell_A": [[3.874, 0.0, 0.0], [0.0, 20.481, 0.0], [0.0, 0.0, 60.48]], "symbols": "Ta N N Ta N N N Ta Ta N N Ta N N N Ta Ta N N Ta N N N Ta Ta N N Ta N N N Ta Ta N N Ta N N N Ta Ta N N Ta N N N Ta Ta N N Ta N N N Ta Ta N N Ta N N N Ta Ta N N Ta N N N Ta Ta N N Ta N N N Ta Ta N N Ta N N N Ta Ta N N Ta N N N Ta Ta N N Ta N N N Ta Ta N N Ta N N N Ta Ta N N Ta N N N Ta Ta N N Ta N N N Ta Ta N N Ta N N N Ta Ta N N Ta N N N Ta Ta N N Ta N N N Ta Ta N N Ta N N N Ta Se Ga Ga Se Se Ga Ga Se Se Ga Ga Se Se Ga Ga Se Se Ga Ga Se Se Ga Ga Se Se Ga Ga Se Se Ga Ga Se Se Ga Ga Se Se Ga Ga Se Se Ga Ga Se Se Ga Ga Se Se Ga Ga Se Se Ga Ga Se Se Ga Ga Se Se Ga Ga Se Se Ga Ga Se Se Ga Ga Se", "substrate_atoms": 160, "positions_from_the_learned_potential_A": [[3.87, 11.7, 6.82], [1.93, 12.26, 6.55], [1.94, 15.06, 7.27], [1.94, 13.48, 8.38], [3.87, 12.75, 8.49], [1.94, 14.9, 9.88], [1.94, 12.23, 10.29], [0.0, 11.62, 10.49], [1.94, 13.99, 11.7], [0.0, 13.4, 11.84], [0.0, 10.72, 12.31], [0.0, 12.26, 13.65], [1.94, 12.93, 13.65], [0.0, 10.72, 14.99], [0.0, 13.4, 15.46], [1.94, 13.99, 15.6], [3.87, 11.61, 16.83], [1.94, 12.2, 16.97], [1.94, 14.88, 17.44], [1.94, 13.34, 18.79], [0.0, 12.67, 18.79], [1.94, 14.88, 20.13], [1.94, 12.2, 20.6], [3.87, 11.61, 20.74], [1.94, 13.99, 21.97], [0.0, 13.4, 22.11], [0.0, 10.72, 22.58], [0.0, 12.26, 23.92], [1.94, 12.93, 23.92], [0.0, 10.72, 25.27], [0.0, 13.4, 25.73], [1.94, 13.99, 25.87], [0.03, 11.61, 27.09], [1.97, 12.22, 27.26], [1.98, 14.9, 27.68], [2.02, 13.42, 29.16], [0.08, 12.71, 29.06], [1.97, 15.01, 30.28], [2.06, 12.22, 30.89], [0.11, 11.67, 30.78], [1.93, 16.82, 6.82], [3.87, 17.38, 6.55], [3.87, 20.18, 7.27], [3.87, 18.6, 8.38], [1.94, 17.87, 8.49], [0.0, 20.02, 9.88], [3.87, 17.35, 10.29], [1.94, 16.74, 10.49], [0.0, 19.11, 11.7], [1.94, 18.52, 11.84], [1.94, 15.84, 12.31], [1.94, 17.38, 13.65], [0.0, 18.05, 13.65], [1.94, 15.84, 14.99], [1.94, 18.52, 15.46], [0.0, 19.11, 15.6], [1.94, 16.73, 16.83], [0.0, 17.32, 16.97], [3.87, 20.0, 17.44], [3.87, 18.46, 18.79], [1.94, 17.79, 18.79], [3.87, 20.0, 20.13], [0.0, 17.32, 20.6], [1.94, 16.73, 20.74], [0.0, 19.11, 21.97], [1.94, 18.52, 22.11], [1.94, 15.84, 22.58], [1.94, 17.38, 23.92], [0.0, 18.05, 23.92], [1.94, 15.84, 25.27], [1.94, 18.52, 25.73], [0.0, 19.11, 25.87], [1.96, 16.74, 27.1], [0.02, 17.35, 27.28], [0.02, 20.01, 27.7], [0.03, 18.57, 29.22], [1.97, 17.84, 29.1], [3.79, 20.13, 30.36], [0.06, 17.33, 30.96], [1.99, 16.74, 30.78], [3.87, 1.46, 6.82], [1.93, 2.02, 6.55], [1.94, 4.82, 7.27], [1.94, 3.24, 8.38], [3.87, 2.51, 8.49], [1.94, 4.66, 9.88], [1.94, 1.99, 10.29], [0.0, 1.38, 10.49], [1.94, 3.75, 11.7], [0.0, 3.16, 11.84], [0.0, 0.48, 12.31], [0.0, 2.02, 13.65], [1.94, 2.69, 13.65], [0.0, 0.48, 14.99], [0.0, 3.16, 15.46], [1.94, 3.75, 15.6], [3.87, 1.37, 16.83], [1.94, 1.96, 16.97], [1.94, 4.64, 17.44], [1.94, 3.1, 18.79], [0.0, 2.43, 18.79], [1.94, 4.64, 20.13], [1.94, 1.96, 20.6], [3.87, 1.37, 20.74], [1.94, 3.75, 21.97], [0.0, 3.16, 22.11], [0.0, 0.48, 22.58], [0.0, 2.02, 23.92], [1.94, 2.69, 23.92], [0.0, 0.48, 25.27], [0.0, 3.16, 25.73], [1.94, 3.75, 25.87], [3.85, 1.37, 27.09], [1.91, 1.98, 27.26], [1.91, 4.65, 27.68], [1.86, 3.18, 29.16], [3.8, 2.47, 29.06], [1.9, 4.77, 30.28], [1.82, 1.98, 30.89], [3.77, 1.43, 30.78], [1.93, 6.58, 6.82], [3.87, 7.14, 6.55], [3.87, 9.94, 7.27], [3.87, 8.36, 8.38], [1.94, 7.63, 8.49], [0.0, 9.78, 9.88], [3.87, 7.11, 10.29], [1.94, 6.5, 10.49], [0.0, 8.87, 11.7], [1.94, 8.28, 11.84], [1.94, 5.6, 12.31], [1.94, 7.14, 13.65], [0.0, 7.81, 13.65], [1.94, 5.6, 14.99], [1.94, 8.28, 15.46], [0.0, 8.87, 15.6], [1.94, 6.49, 16.83], [0.0, 7.08, 16.97], [3.87, 9.76, 17.44], [3.87, 8.22, 18.79], [1.94, 7.55, 18.79], [3.87, 9.76, 20.13], [0.0, 7.08, 20.6], [1.94, 6.49, 20.74], [0.0, 8.87, 21.97], [1.94, 8.28, 22.11], [1.94, 5.6, 22.58], [1.94, 7.14, 23.92], [0.0, 7.81, 23.92], [1.94, 5.6, 25.27], [1.94, 8.28, 25.73], [0.0, 8.87, 25.87], [1.93, 6.5, 27.1], [3.86, 7.11, 27.28], [3.86, 9.77, 27.7], [3.85, 8.32, 29.22], [1.91, 7.59, 29.1], [0.08, 9.89, 30.36], [3.82, 7.08, 30.96], [1.88, 6.5, 30.78], [0.98, 5.45, 53.93], [2.92, 6.59, 52.83], [2.91, 6.6, 50.39], [0.98, 5.45, 49.29], [2.92, 6.6, 46.08], [0.98, 5.46, 44.98], [0.98, 5.45, 42.54], [2.92, 6.6, 41.45], [0.98, 5.45, 38.24], [2.93, 6.6, 37.16], [3.03, 6.64, 34.72], [1.15, 5.47, 33.59], [2.92, 2.03, 53.93], [0.98, 3.18, 52.83], [0.98, 3.18, 50.39], [2.91, 2.04, 49.29], [0.98, 3.19, 46.08], [2.92, 2.04, 44.98], [2.92, 2.04, 42.54], [0.98, 3.19, 41.45], [2.91, 2.03, 38.24], [1.01, 3.19, 37.14], [1.25, 3.19, 34.67], [3.23, 1.97, 33.62], [0.98, 19.1, 53.93], [2.92, 20.25, 52.83], [2.91, 20.25, 50.39], [0.98, 19.1, 49.29], [2.92, 20.26, 46.08], [0.98, 19.11, 44.98], [0.98, 19.11, 42.54], [2.92, 20.26, 41.45], [0.98, 19.1, 38.24], [2.92, 20.24, 37.16], [3.02, 20.16, 34.72], [1.07, 19.09, 33.57], [2.92, 15.69, 53.93], [0.98, 16.84, 52.83], [0.98, 16.84, 50.39], [2.91, 15.69, 49.29], [0.98, 16.85, 46.08], [2.92, 15.7, 44.98], [2.92, 15.7, 42.54], [0.98, 16.84, 41.45], [2.91, 15.69, 38.24], [0.96, 16.84, 37.16], [0.86, 16.88, 34.72], [2.74, 15.72, 33.59], [0.98, 12.28, 53.93], [2.92, 13.42, 52.83], [2.91, 13.42, 50.39], [0.98, 12.28, 49.29], [2.92, 13.43, 46.08], [0.98, 12.28, 44.98], [0.98, 12.28, 42.54], [2.92, 13.43, 41.45], [0.98, 12.27, 38.24], [2.88, 13.43, 37.14], [2.65, 13.43, 34.67], [0.66, 12.22, 33.62], [2.92, 8.86, 53.93], [0.98, 10.01, 52.83], [0.98, 10.01, 50.39], [2.91, 8.86, 49.29], [0.98, 10.02, 46.08], [2.92, 8.87, 44.98], [2.92, 8.87, 42.54], [0.98, 10.02, 41.45], [2.91, 8.86, 38.24], [0.97, 10.0, 37.16], [0.88, 9.92, 34.72], [2.83, 8.86, 33.58]], "relaxed_positions_A": [[3.87, 11.7, 6.82], [1.93, 12.26, 6.55], [1.94, 15.06, 7.27], [1.94, 13.48, 8.38], [3.87, 12.75, 8.49], [1.94, 14.9, 9.88], [1.94, 12.23, 10.29], [0.0, 11.62, 10.49], [1.94, 13.99, 11.7], [0.0, 13.4, 11.84], [0.0, 10.72, 12.31], [0.0, 12.26, 13.65], [1.94, 12.93, 13.65], [0.0, 10.72, 14.99], [0.0, 13.4, 15.46], [1.94, 13.99, 15.6], [3.87, 11.61, 16.83], [1.94, 12.2, 16.97], [1.94, 14.88, 17.44], [1.94, 13.34, 18.79], [0.0, 12.67, 18.79], [1.94, 14.88, 20.13], [1.94, 12.2, 20.6], [3.87, 11.61, 20.74], [1.94, 13.99, 21.97], [0.0, 13.4, 22.11], [0.0, 10.72, 22.58], [0.0, 12.26, 23.92], [1.94, 12.93, 23.92], [0.0, 10.72, 25.27], [0.0, 13.4, 25.73], [1.94, 13.99, 25.87], [0.02, 11.63, 27.08], [1.97, 12.21, 27.27], [1.97, 14.9, 27.68], [2.02, 13.46, 29.14], [0.08, 12.72, 29.07], [1.96, 15.01, 30.31], [2.06, 12.24, 30.91], [0.11, 11.69, 30.77], [1.93, 16.82, 6.82], [3.87, 17.38, 6.55], [3.87, 20.18, 7.27], [3.87, 18.6, 8.38], [1.94, 17.87, 8.49], [0.0, 20.02, 9.88], [3.87, 17.35, 10.29], [1.94, 16.74, 10.49], [0.0, 19.11, 11.7], [1.94, 18.52, 11.84], [1.94, 15.84, 12.31], [1.94, 17.38, 13.65], [0.0, 18.05, 13.65], [1.94, 15.84, 14.99], [1.94, 18.52, 15.46], [0.0, 19.11, 15.6], [1.94, 16.73, 16.83], [0.0, 17.32, 16.97], [3.87, 20.0, 17.44], [3.87, 18.46, 18.79], [1.94, 17.79, 18.79], [3.87, 20.0, 20.13], [0.0, 17.32, 20.6], [1.94, 16.73, 20.74], [0.0, 19.11, 21.97], [1.94, 18.52, 22.11], [1.94, 15.84, 22.58], [1.94, 17.38, 23.92], [0.0, 18.05, 23.92], [1.94, 15.84, 25.27], [1.94, 18.52, 25.73], [0.0, 19.11, 25.87], [1.95, 16.75, 27.08], [0.01, 17.34, 27.29], [0.01, 20.01, 27.7], [0.01, 18.61, 29.18], [1.96, 17.85, 29.1], [3.79, 20.14, 30.38], [0.04, 17.34, 30.97], [1.97, 16.77, 30.77], [3.87, 1.46, 6.82], [1.93, 2.02, 6.55], [1.94, 4.82, 7.27], [1.94, 3.24, 8.38], [3.87, 2.51, 8.49], [1.94, 4.66, 9.88], [1.94, 1.99, 10.29], [0.0, 1.38, 10.49], [1.94, 3.75, 11.7], [0.0, 3.16, 11.84], [0.0, 0.48, 12.31], [0.0, 2.02, 13.65], [1.94, 2.69, 13.65], [0.0, 0.48, 14.99], [0.0, 3.16, 15.46], [1.94, 3.75, 15.6], [3.87, 1.37, 16.83], [1.94, 1.96, 16.97], [1.94, 4.64, 17.44], [1.94, 3.1, 18.79], [0.0, 2.43, 18.79], [1.94, 4.64, 20.13], [1.94, 1.96, 20.6], [3.87, 1.37, 20.74], [1.94, 3.75, 21.97], [0.0, 3.16, 22.11], [0.0, 0.48, 22.58], [0.0, 2.02, 23.92], [1.94, 2.69, 23.92], [0.0, 0.48, 25.27], [0.0, 3.16, 25.73], [1.94, 3.75, 25.87], [3.85, 1.38, 27.08], [1.91, 1.97, 27.27], [1.9, 4.66, 27.68], [1.86, 3.22, 29.14], [3.8, 2.48, 29.07], [1.91, 4.77, 30.31], [1.82, 2.0, 30.91], [3.77, 1.45, 30.77], [1.93, 6.58, 6.82], [3.87, 7.14, 6.55], [3.87, 9.94, 7.27], [3.87, 8.36, 8.38], [1.94, 7.63, 8.49], [0.0, 9.78, 9.88], [3.87, 7.11, 10.29], [1.94, 6.5, 10.49], [0.0, 8.87, 11.7], [1.94, 8.28, 11.84], [1.94, 5.6, 12.31], [1.94, 7.14, 13.65], [0.0, 7.81, 13.65], [1.94, 5.6, 14.99], [1.94, 8.28, 15.46], [0.0, 8.87, 15.6], [1.94, 6.49, 16.83], [0.0, 7.08, 16.97], [3.87, 9.76, 17.44], [3.87, 8.22, 18.79], [1.94, 7.55, 18.79], [3.87, 9.76, 20.13], [0.0, 7.08, 20.6], [1.94, 6.49, 20.74], [0.0, 8.87, 21.97], [1.94, 8.28, 22.11], [1.94, 5.6, 22.58], [1.94, 7.14, 23.92], [0.0, 7.81, 23.92], [1.94, 5.6, 25.27], [1.94, 8.28, 25.73], [0.0, 8.87, 25.87], [1.92, 6.51, 27.08], [3.86, 7.1, 27.29], [3.86, 9.77, 27.7], [3.86, 8.37, 29.18], [1.92, 7.61, 29.1], [0.09, 9.9, 30.38], [3.83, 7.1, 30.97], [1.9, 6.53, 30.77], [0.98, 5.44, 53.89], [2.91, 6.59, 52.8], [2.91, 6.59, 50.35], [0.97, 5.44, 49.26], [2.92, 6.6, 46.05], [0.98, 5.45, 44.95], [0.98, 5.45, 42.51], [2.92, 6.59, 41.41], [0.98, 5.44, 38.2], [2.93, 6.59, 37.11], [3.0, 6.63, 34.67], [1.11, 5.46, 33.58], [2.91, 2.03, 53.89], [0.98, 3.17, 52.8], [0.97, 3.17, 50.35], [2.91, 2.03, 49.26], [0.98, 3.18, 46.05], [2.92, 2.04, 44.95], [2.92, 2.03, 42.51], [0.98, 3.18, 41.41], [2.91, 2.03, 38.2], [1.01, 3.18, 37.11], [1.21, 3.18, 34.66], [3.19, 1.98, 33.64], [0.98, 19.09, 53.89], [2.91, 20.24, 52.8], [2.91, 20.24, 50.35], [0.97, 19.1, 49.26], [2.92, 20.25, 46.05], [0.98, 19.1, 44.95], [0.98, 19.1, 42.51], [2.92, 20.25, 41.41], [0.98, 19.09, 38.2], [2.92, 20.23, 37.12], [3.01, 20.16, 34.69], [1.06, 19.1, 33.54], [2.91, 15.68, 53.89], [0.98, 16.83, 52.8], [0.97, 16.83, 50.35], [2.91, 15.68, 49.26], [0.98, 16.84, 46.05], [2.92, 15.69, 44.95], [2.92, 15.69, 42.51], [0.98, 16.84, 41.41], [2.91, 15.68, 38.2], [0.96, 16.83, 37.11], [0.89, 16.87, 34.67], [2.78, 15.7, 33.58], [0.98, 12.27, 53.89], [2.91, 13.41, 52.8], [2.91, 13.41, 50.35], [0.97, 12.27, 49.26], [2.92, 13.42, 46.05], [0.98, 12.28, 44.95], [0.98, 12.27, 42.51], [2.92, 13.42, 41.41], [0.98, 12.27, 38.2], [2.88, 13.42, 37.11], [2.68, 13.42, 34.67], [0.7, 12.22, 33.64], [2.91, 8.85, 53.89], [0.98, 10.0, 52.8], [0.97, 10.0, 50.35], [2.91, 8.85, 49.26], [0.98, 10.01, 46.05], [2.92, 8.86, 44.95], [2.92, 8.86, 42.51], [0.98, 10.01, 41.41], [2.91, 8.85, 38.2], [0.97, 9.99, 37.12], [0.88, 9.92, 34.69], [2.83, 8.86, 33.54]], "largest_force_eV_per_A": 0.062}, "run_times": ["structure search with the learned potential PET-MAD and D3 (232 atoms): 323 s on 16 vCPUs (AMD EPYC).", "r²SCAN+rVV10 potentials and edges of a bulk crystal in our DFT code, 2 runs (8 to 16 atoms): 6 to 7 s each on 16 vCPUs (AMD EPYC, Intel Xeon).", "HSE06 band edges of a bulk crystal in our DFT code, 2 runs (8 to 16 atoms): 7 to 13 s each on 16 vCPUs (AMD EPYC).", "r²SCAN+rVV10 relaxation of a slab in our DFT code, 3 runs (72 to 232 atoms): 76 to 1,573 s each on 16 vCPUs (AMD EPYC).", "r²SCAN+rVV10 single point of a slab in our DFT code (232 atoms): 504 s on 60 vCPUs (AMD EPYC).", "r²SCAN+rVV10 single point of a slab in our DFT code, 2 runs (72 to 160 atoms): 59 to 203 s each on 16 vCPUs (AMD EPYC, Intel Xeon)."]}